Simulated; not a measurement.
{"series": "Wet etching by water, helped by acetic acid, with 3 further water molecules: Si(OH)₃ bound to SiH₃ through a bridge", "what_changes": "the bridge", "about": "These values are gathered from the members' own records, and the series may have further members that aren't given here. A pair of members is compared in the methods that have both. The methods disagree on it if two put it in opposite orders, each by more than any stated margin, and it's otherwise too close to tell if one is within that margin. Signs are counted likewise. A percentage is null where the mean size is within the margin. Agreement between methods doesn't show that they're right.", "quantities": [{"quantity": "the free-energy barrier at 25 °C, in kJ/mol, as the largest rise from the separate reactants, their complex or an intermediate", "methods_and_checks": ["Each cluster is a free molecule, whose name gives the bond that breaks after a dash, or as atoms 1 and 2 of its SMILES, and one step's rate isn't a film's etch rate. The functionals' values are def2-TZVPD single points by PySCF 2.15.1, in SMD water unless another continuum is named, on B3LYP-D4's structures, which a learned potential proposed, and with B3LYP-D4's vibrations. Any CCSD(T) is Psi4 1.11's DLPNO, with MP2's correction to the basis limit and ωB97M-V's solvation. The separate reactants are the cluster alone, and the etchant with its waters, each at 1 mol/L but for water, which is pure. Every method's barrier is along the path whose top is the lowest found by ωB97M-V, though it may start from a minimum beside that path, and every method's highest free energy is on that same path, which needn't be the lowest by the other methods. These calculations missed their check against measurements. ωB97M-V's barriers are 13 kJ/mol (17%) off on average for molecules in water, and order 49 of 53 clearly different pairs rightly, but its differences are about as far off as the measured ones are large. Against films' etch rates it's 27 kJ/mol (30%) off for Si, Ge and their compounds, and 44 (54%) too low for metals' oxides. It orders only 24 of 35 clear pairs of films rightly, and wrongly makes nitride faster than silica in dilute HF, and Ge slower than Si in H₂O₂.", "Water's own path also runs in such a bath, so a barrier above water's doesn't mean that this etchant slows the step."], "members": [{"member": "Si(OH)₃–OSiH₃", "note": "Associative.", "ωB97M-V": 84.5, "PBE0-D3(BJ)": 81.9, "r²SCAN-D4": 75.8, "LC-ωPBE-D3(BJ)": 85.7, "ωB97M-V in C-PCM": 90.3}, {"member": "Si(OH)₃–NHSiH₃", "note": "Associative.", "ωB97M-V": 53.1, "PBE0-D3(BJ)": 51.7, "r²SCAN-D4": 45.0, "LC-ωPBE-D3(BJ)": 56.0, "ωB97M-V in C-PCM": 53.8}, {"member": "Si(OH)₃–N(SiH₃)₂", "note": "Associative. Its record lists a doubt.", "ωB97M-V": 83.1, "PBE0-D3(BJ)": 83.9, "r²SCAN-D4": 76.4, "LC-ωPBE-D3(BJ)": 86.4, "ωB97M-V in C-PCM": 85.0}], "agreement": {"margin": 4.0, "all methods": {"on_each_member's_sign": {"agree": 3, "disagree": 0}, "on_each_pair's_order": {"agree": 2, "disagree": 0, "too_close_to_tell": 1}}, "PBE0-D3(BJ) against ωB97M-V": {"on_each_member's_sign": {"agree": 3, "disagree": 0}, "on_each_pair's_order": {"agree": 2, "disagree": 0, "too_close_to_tell": 1}, "mean_difference": -1.07, "mean_absolute_difference_as_percent_of_the_mean_size": 2.2, "mean_absolute_difference_in_changes_between_members_as_percent_of_their_mean_size": 10.8}, "r²SCAN-D4 against ωB97M-V": {"on_each_member's_sign": {"agree": 3, "disagree": 0}, "on_each_pair's_order": {"agree": 2, "disagree": 0, "too_close_to_tell": 1}, "mean_difference": -7.83, "mean_absolute_difference_as_percent_of_the_mean_size": 10.6, "mean_absolute_difference_in_changes_between_members_as_percent_of_their_mean_size": 6.4}, "LC-ωPBE-D3(BJ) against ωB97M-V": {"on_each_member's_sign": {"agree": 3, "disagree": 0}, "on_each_pair's_order": {"agree": 2, "disagree": 0, "too_close_to_tell": 1}, "mean_difference": 2.47, "mean_absolute_difference_as_percent_of_the_mean_size": 3.4, "mean_absolute_difference_in_changes_between_members_as_percent_of_their_mean_size": 6.7}, "ωB97M-V in C-PCM against ωB97M-V": {"on_each_member's_sign": {"agree": 3, "disagree": 0}, "on_each_pair's_order": {"agree": 2, "disagree": 0, "too_close_to_tell": 1}, "mean_difference": 2.8, "mean_absolute_difference_as_percent_of_the_mean_size": 3.8, "mean_absolute_difference_in_changes_between_members_as_percent_of_their_mean_size": 16.2}}}, {"quantity": "the path's highest free energy above the separate reactants at 25 °C, in kJ/mol", "methods_and_checks": ["Each cluster is a free molecule, whose name gives the bond that breaks after a dash, or as atoms 1 and 2 of its SMILES, and one step's rate isn't a film's etch rate. The functionals' values are def2-TZVPD single points by PySCF 2.15.1, in SMD water unless another continuum is named, on B3LYP-D4's structures, which a learned potential proposed, and with B3LYP-D4's vibrations. Any CCSD(T) is Psi4 1.11's DLPNO, with MP2's correction to the basis limit and ωB97M-V's solvation. The separate reactants are the cluster alone, and the etchant with its waters, each at 1 mol/L but for water, which is pure. Every method's barrier is along the path whose top is the lowest found by ωB97M-V, though it may start from a minimum beside that path, and every method's highest free energy is on that same path, which needn't be the lowest by the other methods. These calculations missed their check against measurements. ωB97M-V's barriers are 13 kJ/mol (17%) off on average for molecules in water, and order 49 of 53 clearly different pairs rightly, but its differences are about as far off as the measured ones are large. Against films' etch rates it's 27 kJ/mol (30%) off for Si, Ge and their compounds, and 44 (54%) too low for metals' oxides. It orders only 24 of 35 clear pairs of films rightly, and wrongly makes nitride faster than silica in dilute HF, and Ge slower than Si in H₂O₂.", "Water's own path also runs in such a bath, so a barrier above water's doesn't mean that this etchant slows the step."], "members": [{"member": "Si(OH)₃–OSiH₃", "ωB97M-V": 84.5, "PBE0-D3(BJ)": 81.9, "r²SCAN-D4": 75.8, "LC-ωPBE-D3(BJ)": 85.7, "ωB97M-V in C-PCM": 90.3}, {"member": "Si(OH)₃–NHSiH₃", "ωB97M-V": 53.1, "PBE0-D3(BJ)": 51.7, "r²SCAN-D4": 45.0, "LC-ωPBE-D3(BJ)": 56.0, "ωB97M-V in C-PCM": 53.8}, {"member": "Si(OH)₃–N(SiH₃)₂", "ωB97M-V": 83.1, "PBE0-D3(BJ)": 83.9, "r²SCAN-D4": 76.4, "LC-ωPBE-D3(BJ)": 86.4, "ωB97M-V in C-PCM": 85.0}], "agreement": {"margin": 4.0, "all methods": {"on_each_member's_sign": {"agree": 3, "disagree": 0}, "on_each_pair's_order": {"agree": 2, "disagree": 0, "too_close_to_tell": 1}}, "PBE0-D3(BJ) against ωB97M-V": {"on_each_member's_sign": {"agree": 3, "disagree": 0}, "on_each_pair's_order": {"agree": 2, "disagree": 0, "too_close_to_tell": 1}, "mean_difference": -1.07, "mean_absolute_difference_as_percent_of_the_mean_size": 2.2, "mean_absolute_difference_in_changes_between_members_as_percent_of_their_mean_size": 10.8}, "r²SCAN-D4 against ωB97M-V": {"on_each_member's_sign": {"agree": 3, "disagree": 0}, "on_each_pair's_order": {"agree": 2, "disagree": 0, "too_close_to_tell": 1}, "mean_difference": -7.83, "mean_absolute_difference_as_percent_of_the_mean_size": 10.6, "mean_absolute_difference_in_changes_between_members_as_percent_of_their_mean_size": 6.4}, "LC-ωPBE-D3(BJ) against ωB97M-V": {"on_each_member's_sign": {"agree": 3, "disagree": 0}, "on_each_pair's_order": {"agree": 2, "disagree": 0, "too_close_to_tell": 1}, "mean_difference": 2.47, "mean_absolute_difference_as_percent_of_the_mean_size": 3.4, "mean_absolute_difference_in_changes_between_members_as_percent_of_their_mean_size": 6.7}, "ωB97M-V in C-PCM against ωB97M-V": {"on_each_member's_sign": {"agree": 3, "disagree": 0}, "on_each_pair's_order": {"agree": 2, "disagree": 0, "too_close_to_tell": 1}, "mean_difference": 2.8, "mean_absolute_difference_as_percent_of_the_mean_size": 3.8, "mean_absolute_difference_in_changes_between_members_as_percent_of_their_mean_size": 16.2}}}]}